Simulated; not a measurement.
{"formula": "SrNi2P3", "space_group": "P2_1/c", "property": "orbital make-up of the electronic states", "method": {"name": "r²SCAN, with Löwdin's projections of the states", "program": "our DFT code", "known_error": "In our tests on 61 crystals, our DFT code and VASP agreed within 0.05 eV on a centre and 1 point on a share nine times in ten, but another choice of orbitals often changes a share by 10 to 60% of itself, and typically moves a centre by 0.1 eV, or by 0.3 for an early metal's d and 0.7 for a metal's p."}, "notes": ["Our DFT code projects the states on free atoms' orbitals, made orthogonal by Löwdin's method, and our own script averages over energy, so counts and shares are approximate.", "A shell's centre is the mean energy of the middle 80% of its filled states, over all its element's atoms, and its marks are the means around their 10% and 90% points. Its count includes its share of the bonds, so a formally empty shell has one too.", "Energies are from the valence-band top, and states are counted down to −12 eV, or −17 for P 3p. A shell may have gaps between its marks, so its centre is a mean and needn't be a level. Weight in a distant band can pull a mark far out, and the centre too.", "The shares of the highest filled and the lowest empty state are means over any states that are degenerate with them. Those within 0.3 eV can differ, since a flatter band nearby can outweigh that state.", "The rest of the states lies in shells that aren't named, such as most elements' outer s, or in no orbital, as between the atoms. Most metals' empty p shells aren't projected on, so their neighbours' counts and shares take in part of that weight.", "The empty d shell of Sr is projected on for the shares, and not for the counts.", "The d shell of Sr is wide enough to take in part of the neighbours' states, so its weight in the filled states can be too high."], "caution": "The crystal's structure or ground state is in some doubt; see the notes after the results.", "values": {"filled_shells": {"Ni 3d": {"electrons_per_atom": 8.9, "centre_eV": -2.07, "lower_mark_eV": -4.1, "upper_mark_eV": -0.9}, "P 3p": {"electrons_per_atom": 3.9, "centre_eV": -3.7, "lower_mark_eV": -7.3, "upper_mark_eV": -0.9}}, "shares_within_0.3_eV_of_the_valence_band_top_percent": {"P 3p": 43, "Ni 3d": 41, "Sr 4d": 8, "the rest": 8}, "shares_within_0.3_eV_of_the_conduction_band_bottom_percent": {"P 3p": 38, "Ni 3d": 34, "Sr 4d": 15, "the rest": 14}, "shares_of_the_highest_filled_state_percent": {"P 3p": 65, "Ni 3d": 21, "Sr 4d": 7, "the rest": 7}, "shares_of_the_lowest_empty_state_percent": {"Ni 3d": 37, "P 3p": 37, "Sr 4d": 9, "the rest": 17}}, "structure": {"cell": {"a": 8.059, "b": 5.467, "c": 10.714, "beta": 107.16}, "sites": [["Sr", "4e", 0.2438, 0.055, 0.3508], ["Ni", "2a", 0, 0, 0], ["Ni", "2b", 0.5, 0, 0], ["Ni", "4e", 0.3366, 0.5272, 0.1645], ["P", "4e", 0.0787, 0.1262, 0.5746], ["P", "4e", 0.2726, 0.6146, 0.5733], ["P", "4e", 0.4592, 0.1745, 0.1724]], "relaxed_in": "r²SCAN", "starting_structure": "a guess, made by putting other elements into a known structure and scaling its cell"}, "ground_state": {"method": "r²SCAN", "program": "our DFT code", "energy_above_hull_meV_per_atom": 42, "magnetic_order": "none"}, "notes_on_the_results": {"notes": ["The remaining notes are on the crystal's structure and ground state.", "In r²SCAN, a gap as narrow as this crystal's is often half the real one, or less."]}, "run_times": {"this_property": ["Our DFT code, r²SCAN single point with density of states, 2 runs (24 atoms, 72 k-points, 480-point k-mesh for the density of states): 66 s to 2.4 min each on 16 vCPUs.", "Of these, the runs added for the analysis of the shells (methods run: r²SCAN) used 39 vCPU-minutes.", "Of these, the runs added for the analysis of the band edges (methods run: r²SCAN) used 18 vCPU-minutes.", "A calculation may also rest on runs that weren't added for it."]}}